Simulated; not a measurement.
{"series": "Ag at the Σ7 (321)[-111] symmetric tilt boundary of fcc metals", "what_changes": "the host", "about": "These values are gathered from the members' own records, and the series may have further members that aren't given here. A pair of members is compared in the methods that have both. The methods disagree on it if two put it in opposite orders, each by more than any stated margin, and it's otherwise too close to tell if one is within that margin. Signs are counted likewise. A percentage is null where the mean size is within the margin. Agreement between methods doesn't show that they're right.", "quantities": [{"quantity": "segregation energy, in eV: the guest's lowest form at the boundary less its lowest in the bulk, so negative where it's bound", "methods_and_checks": ["r²SCAN relaxations, from a learned potential's search, with the other methods as single points on those structures, scaled to their own lattices. They're at 0 K, with one guest in a small periodic cell. In our tests on 14 cases in metals, twice the area moved the lowest segregation energy by 0.04 eV on average (6% of the mean size, and at most 0.20 eV), and the change in the work of separation by 0.05 eV on average (5% of the mean size, and at most 0.39 eV). Harder searches on other potentials found a form over 0.05 eV lower, in the bulk or at the boundary, in none of 40 random cases, and on the faces in 1 of 40. This sort missed its lab check, of segregation energies in metals. Differences between guests' enthalpies in one metal were off by 0.43 eV, or 139% of their measured size. The median of three of our higher-energy boundaries stood for a polycrystal. Ours is the lowest site's energy at 0 K, while a measurement is made hot, and averages over many sites."], "members": [{"member": "Cu", "r²SCAN": -0.56, "PBEsol": -0.54, "RPBE": -0.47}, {"member": "Rh", "r²SCAN": -0.3, "PBEsol": -0.3, "RPBE": -0.29}, {"member": "Ir", "r²SCAN": -0.41, "PBEsol": -0.4, "RPBE": -0.4}], "agreement": {"margin": 0.05, "all methods": {"on_each_member's_sign": {"agree": 3, "disagree": 0}, "on_each_pair's_order": {"agree": 3, "disagree": 0}}, "PBEsol against r²SCAN": {"on_each_member's_sign": {"agree": 3, "disagree": 0}, "on_each_pair's_order": {"agree": 3, "disagree": 0}, "mean_difference": 0.01, "mean_absolute_difference_as_percent_of_the_mean_size": 2.4, "mean_absolute_difference_in_changes_between_members_as_percent_of_their_mean_size": 7.7}, "RPBE against r²SCAN": {"on_each_member's_sign": {"agree": 3, "disagree": 0}, "on_each_pair's_order": {"agree": 3, "disagree": 0}, "mean_difference": 0.0367, "mean_absolute_difference_as_percent_of_the_mean_size": 8.7, "mean_absolute_difference_in_changes_between_members_as_percent_of_their_mean_size": 30.8}}}, {"quantity": "change in the ideal work of separation, in eV for each guest, when the boundary is parted into two free faces, with the guest in its lowest form on or just under either face", "methods_and_checks": ["r²SCAN relaxations, from a learned potential's search, with the other methods as single points on those structures, scaled to their own lattices. They're at 0 K, with one guest in a small periodic cell. In our tests on 14 cases in metals, twice the area moved the lowest segregation energy by 0.04 eV on average (6% of the mean size, and at most 0.20 eV), and the change in the work of separation by 0.05 eV on average (5% of the mean size, and at most 0.39 eV). Harder searches on other potentials found a form over 0.05 eV lower, in the bulk or at the boundary, in none of 40 random cases, and on the faces in 1 of 40. This sort passed its lab check, of the sign of a guest's effect on cohesion in metals. Most of those measurements are loose, and the size of the change is unchecked."], "members": [{"member": "Cu", "r²SCAN": -0.28, "PBEsol": -0.22, "RPBE": -0.28}, {"member": "Rh", "note": "In r²SCAN, on the faces, the cell without the guest is magnetic, which may be an artefact.", "r²SCAN": -1.35, "PBEsol": -1.43, "RPBE": -1.38}, {"member": "Ir", "r²SCAN": -1.9, "PBEsol": -1.92, "RPBE": -1.9}], "agreement": {"margin": 0.05, "all methods": {"on_each_member's_sign": {"agree": 3, "disagree": 0}, "on_each_pair's_order": {"agree": 3, "disagree": 0}}, "PBEsol against r²SCAN": {"on_each_member's_sign": {"agree": 3, "disagree": 0}, "on_each_pair's_order": {"agree": 3, "disagree": 0}, "mean_difference": -0.0133, "mean_absolute_difference_as_percent_of_the_mean_size": 4.5, "mean_absolute_difference_in_changes_between_members_as_percent_of_their_mean_size": 8.6}, "RPBE against r²SCAN": {"on_each_member's_sign": {"agree": 3, "disagree": 0}, "on_each_pair's_order": {"agree": 3, "disagree": 0}, "mean_difference": -0.01, "mean_absolute_difference_as_percent_of_the_mean_size": 0.8, "mean_absolute_difference_in_changes_between_members_as_percent_of_their_mean_size": 1.9}}}]}